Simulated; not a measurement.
{"material": "ScNi", "structure_type": "space group Pm-3m", "space_group": "Pm-3m (221)", "method": "Plane-wave PAW DFT, on a perfect, fully ordered crystal. r²SCAN, PBEsol and RPBE each relaxed it at 0 K within its space group, and searched its primitive cell for a lower electronic or magnetic state. Each keeps its own lattice. The main method is r²SCAN, whose lattice and moments any further method takes, with no such search. Spin–orbit coupling is left out unless it's named. The values are thermal means at 295 K over the interpolated bands' Fermi surface, of both spins. ρλ is the resistivity times the mean free path if every state has the same path, and at equal specularity and reflection a lower one usually means that walls and grain boundaries cost less. Its mean is that of the mean conductivity. The ballistic conductance is per area of the named plane. Sheets are counted in the double-zone scheme where the space group sticks bands together. A separate HSE06 run did search for a lower state, and the doubts give its result. These values have no lab check of their own.", "conventional_cell_by_method": {"r²SCAN": {"a_A": 3.1468}, "PBEsol": {"a_A": 3.1222}, "RPBE": {"a_A": 3.2033}}, "primitive_cell_in_r²SCAN": {"vectors_A": [[3.1468, 0.0, 0.0], [0.0, 3.1468, 0.0], [0.0, 0.0, 3.1468]], "fractional_sites": [["Sc", 0.0, 0.0, 0.0], ["Ni", 0.5, 0.5, 0.5]]}, "doubts": ["Some of these results are doubtful; see the notes after them."], "by_method": {"r²SCAN": {"rho_lambda_1e-16_ohm_m2": 7.18, "ballistic_conductance_1e15_S_m2": {"(001)": 0.925, "(110)": 1.05, "(111)": 1.11, "mean over all planes": 1.04}, "area_of_both_spins_per_A2": 42.6, "mean_speed_1e5_m_s": 6.37, "states_per_eV_and_atom": 0.651}, "PBEsol": {"rho_lambda_1e-16_ohm_m2": 7.12, "ballistic_conductance_1e15_S_m2": {"(001)": 0.942, "(110)": 1.06, "(111)": 1.11, "mean over all planes": 1.05}, "area_of_both_spins_per_A2": 43.0, "mean_speed_1e5_m_s": 6.09, "states_per_eV_and_atom": 0.669}, "RPBE": {"rho_lambda_1e-16_ohm_m2": 7.46, "ballistic_conductance_1e15_S_m2": {"(001)": 0.896, "(110)": 1.01, "(111)": 1.06, "mean over all planes": 1.01}, "area_of_both_spins_per_A2": 41.0, "mean_speed_1e5_m_s": 5.85, "states_per_eV_and_atom": 0.72}, "r²SCAN with spin–orbit coupling": {"rho_lambda_1e-16_ohm_m2": 7.19, "ballistic_conductance_1e15_S_m2": {"(001)": 0.924, "(110)": 1.05, "(111)": 1.11, "mean over all planes": 1.04}, "area_of_both_spins_per_A2": 42.5, "mean_speed_1e5_m_s": 6.36, "states_per_eV_and_atom": 0.652}, "LAK": {"rho_lambda_1e-16_ohm_m2": 7.15, "ballistic_conductance_1e15_S_m2": {"(001)": 0.92, "(110)": 1.05, "(111)": 1.12, "mean over all planes": 1.05}, "area_of_both_spins_per_A2": 42.8, "mean_speed_1e5_m_s": 6.38, "states_per_eV_and_atom": 0.655}, "TASK": {"rho_lambda_1e-16_ohm_m2": 7.18, "ballistic_conductance_1e15_S_m2": {"(001)": 0.924, "(110)": 1.05, "(111)": 1.11, "mean over all planes": 1.04}, "area_of_both_spins_per_A2": 42.6, "mean_speed_1e5_m_s": 6.86, "states_per_eV_and_atom": 0.607}, "HSE06": {"rho_lambda_1e-16_ohm_m2": 7.19, "ballistic_conductance_1e15_S_m2": {"(001)": 0.923, "(110)": 1.05, "(111)": 1.11, "mean over all planes": 1.04}, "area_of_both_spins_per_A2": 42.5, "mean_speed_1e5_m_s": 7.95, "states_per_eV_and_atom": 0.524}}, "mean_rho_lambda": {"range_across_methods_as_percent_of_their_mean": 4.8, "over_copper's_in_the_same_functional": {"r²SCAN": 1.09, "PBEsol": 1.09, "RPBE": 1.08, "r²SCAN with spin–orbit coupling": 1.09, "LAK": 1.08, "TASK": 1.09, "HSE06": 1.09}}, "sheets_in_r²SCAN_at_0_K_with_at_least_1_percent_of_the_area": [{"copies": 1, "form": "open", "percent_of_the_area": 82.0, "mean_speed_1e5_m_s": 6.67}, {"copies": 1, "form": "closed, around electrons", "percent_of_the_area": 18.0, "mean_speed_1e5_m_s": 4.91}], "percent_of_the_projected_states_within_0.1_eV_of_the_Fermi_level_in_r²SCAN": {"Sc s": 9, "Sc p": 4, "Sc d": 40, "Ni s": 5, "Ni p": 8, "Ni d": 35}, "notes_on_the_results": {"doubts": ["In HSE06 the program warned of a possible lower state, with a gap or unpaired spins, though true metals can get that warning too. A search of the primitive cell found one 54 meV an atom lower, with moments of up to 0.69 µB and a lower symmetry than the crystal's. All other HSE06 values here are of the higher state. In HSE06 the lower one's mean ρλ is 9.96e-16 Ω m², or 1.39 times the higher one's. Hybrids tend to overstate metals' magnetism, and no finer mesh was tried, so the real crystal may have no such state."]}, "run_times": ["r²SCAN relaxation of the crystal, with a search for lower electronic states, in the DFT code (2 atoms): 12 s on 32 vCPUs (AMD EPYC).", "PBEsol relaxation of the crystal, with a search for lower electronic states, in the DFT code (2 atoms): 10 s on 32 vCPUs (AMD EPYC).", "RPBE relaxation of the crystal, with a search for lower electronic states, in the DFT code (2 atoms): 28 s on 32 vCPUs (AMD EPYC).", "r²SCAN Fermi surface, in the DFT code (2 atoms): 12 s on 16 vCPUs (Intel Xeon).", "PBEsol Fermi surface, in the DFT code (2 atoms): 8 s on 16 vCPUs (Intel Xeon).", "RPBE Fermi surface, in the DFT code (2 atoms): 13 s on 16 vCPUs (Intel Xeon).", "r²SCAN with spin–orbit coupling Fermi surface, in the DFT code (2 atoms): 23 s on 16 vCPUs (Intel Xeon).", "LAK Fermi surface, in the DFT code (2 atoms): 16 s on 16 vCPUs (Intel Xeon).", "TASK Fermi surface, in the DFT code (2 atoms): 14 s on 16 vCPUs (Intel Xeon).", "HSE06 Fermi surface, in the DFT code (2 atoms): 16 s on 16 vCPUs (Intel Xeon).", "HSE06 Fermi surface after a search for lower electronic states, in the DFT code (2 atoms): 705 s on 16 vCPUs (Intel Xeon)."]}